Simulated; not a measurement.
{"material": "P6₃/mmc AlTi₄N₃(0001) on Pnma YF₃(010)", "family": "metals on semiconductors and insulators", "design": {"substrate": "YF3", "film": "AlTi4N3", "fit": 1}, "method": "One abrupt interface between two stoichiometric slabs in vacuum, at 0 K, with the film strained to the substrate. Indices are on the axes of each space group's standard setting. Each crystal was relaxed beforehand in r²SCAN+rVV10 in VASP. The learned potential PET-MAD ranked its faces and endings, and with D3 chose the arrangement, and but for magnetic metals and some other magnets set the film's thinning and inner displacements and each slab's far face, which DFT holds as they are. r²SCAN+rVV10 in our DFT code (PAW, 480 eV, dipole correction) relaxed up to 6 Å on each side of the interface, and the same atoms of each slab alone, for up to three pairs of endings. The values are those of the pair with the highest work of separation less the cost of its two cuts, which is the potential's less what the bare slabs gain in DFT. Band edges are those of the unstrained bulk crystals in HSE06, plus any spin–orbit shift from r²SCAN in VASP, lined up by the atoms' potentials in each slab's middle, and followed to the interface along any field there.", "check_against_measurements": {"summary": "The barriers were compared with published measurements on 249 pairs, whatever face was measured and with a pair's two barriers related by its measured gap, and were 0.45 eV off for electrons and 0.53 for holes (root mean square), with the largest misses on wide gaps. Their differences between two substrates under one metal beat predicting none, though for electrons only narrowly without the gaps of over 5 eV, but those between two metals on one substrate didn't: they were 0.44 eV off against 0.38, though 70% of those measured at 0.2 eV or more had the right sign. The works were compared with those of 62 pairs, mostly from liquid drops on ceramics or glass and then raised by 28% (the median by which the solid metals' calculated surface energies exceed their liquids' measured surface tensions), and were 0.76 J/m² too high on average, most of all on nitrides, SiC and diamond, and their differences were worse than predicting none (1.04 against 0.54 J/m²). The dipole is unchecked. Where two metals' barriers were calculated to differ by 0.65 eV or more, the measured difference was typically a third of that, so a ranking of metals is the calculation's, and may not hold in real contacts. The 25 electron barriers that were calculated at 0.6 eV or less, with 1.5 eV or more for holes, were 0.5 eV too low on average. About a fifth of the library was added after this comparison: most of its magnets, ordered alloys and semimetals, every crystal of over 24 atoms, and those with Pr, Nd or a noble gas. Eleven electron barriers with those metals, seven of them Cr's, were then 0.77 eV off, or 0.43 without Cr on BN, which was 2.2 eV too low. Three more were stopped unfinished.", "properties": {"electron barrier": {"bar": "missed, with an error in a change of substrate of 0.63 eV, against a bar of 0.40 and 1.31 for predicting no change", "least_change_taken_as_resolved": "0.65 eV"}, "hole barrier": {"bar": "missed, with an error in a change of substrate of 0.80 eV, against a bar of 0.40 and 1.71 for predicting no change", "least_change_taken_as_resolved": "0.8 eV"}}, "failed": {"a barrier's change between two metals on one substrate": "an error of 0.44 eV, against a bar of 0.40 and 0.38 for predicting no change", "work of separation": "an error in a change of 1.04 J/m², against a bar of 0.45 and 0.54 for predicting no change"}}, "known_limit": "Against measurements of liquid metals on crystals with a gap, this method's works of separation did worse than predicting no change. They are those of ideal, clean faces, and can be many times the measured ones, above all on diamond, SiC and nitrides.", "warnings": ["Nothing tests how far the two crystals would react in time, or whether this interface could be grown. Other faces, endings or oxygen contents can give very different values."], "caution": "Some of these results are doubtful; see the notes after them.", "substrate": {"formula": "YF3", "space_group": "Pnma", "lattice_lengths_A": [6.37, 6.835, 4.34], "face": "(010)", "cells_in_the_ending": 1, "outer_planes_before_relaxing": "F₂, Y₂F₂ at 1.3 Å, F₂ at 2.6 Å", "on_the_relaxed_bare_face": "each element's outermost atom lies at a depth of 0.0 Å for F and 1.3 Å for Y", "hse06_gap_eV": 10.31, "r2scan_rvv10_gap_without_spin_orbit_coupling_eV": 8.72, "spin_orbit_coupling_included": true, "bare_ionisation_energy_eV": 10.79, "bare_electron_affinity_eV": 0.48}, "film": {"formula": "AlTi4N3", "space_group": "P6_3/mmc", "lattice_lengths_A": [2.978, 2.978, 23.392], "face": "(0001)", "cells_in_the_ending": 1, "outer_planes_before_relaxing": "Ti, N at 1.2 Å, Ti at 2.4 Å", "on_the_relaxed_bare_face": "each element's outermost atom lies at a depth of 0.0 Å for Ti, 1.1 Å for N and 9.5 Å for Al", "note": "The lattice lengths are the unstrained crystal's, and the bare levels the strained film's.", "bare_work_function_eV": 4.91}, "fit": "11 cells of AlTi₄N₃(0001) on 3 of YF₃(010), with [5-4-10] along [101], in 82.9 Å² and 232 atoms; the film is strained by +0.6% and −2.4% in the plane and +0.7% along its normal", "values": {"electron_barrier_eV": 3.02, "hole_barrier_eV": 7.3, "work_of_separation_J_per_m2": 0.93, "shortest_distance_across_A": 2.06, "interface_dipole_eV": 1.41}, "standard_errors": {}, "definitions": {"electron_barrier_eV": "The substrate's conduction edge less the Fermi level.", "hole_barrier_eV": "The Fermi level less the substrate's valence edge.", "work_of_separation_J_per_m2": "The energy to part the interface into two relaxed slabs, with the film still strained.", "shortest_distance_across_A": "The shortest distance between an atom of the substrate and one of the film.", "interface_dipole_eV": "How far joining raises the film's levels against the substrate's, from where a common vacuum level puts them."}, "search": ["the learned potential PET-MAD, with D3's dispersion, relaxed 32 placings of 2 pairs of endings, and has a work of separation of 1.41 J/m² for this one", "YF₃ ends, before relaxing and in one cell of its face, in F₂, Y₂F₂ at 1.3 Å, F₂ at 2.6 Å", "AlTi₄N₃ ends, before relaxing and in one cell of its face, in Ti, N at 1.2 Å, Ti at 2.4 Å"], "other_endings": ["in the same DFT with AlTi₄N₃ ending in Al, Ti at 2.2 Å, which ranks 0.50 J/m² behind: electron barrier 2.84 eV, hole barrier 7.47 eV, dipole +0.72 eV and work of separation 0.48 J/m², with a bare work function of 4.05 eV for AlTi₄N₃ and Al–F nearest across (its joined cell's furthest atom, of F, moved 0.90 Å)"], "bonding": "shortest distance across 2.06 Å (Ti–F, the film's atom first); contacts within 1.17 times their covalent radii and 0.7 Å of both atoms' shortest: Ti–F 10.9 per nm² at 2.06–2.37 Å, Ti–Y 2.4 per nm² at 3.46–3.64 Å", "structure": {"cell_A": [[4.34, 6.37, 0.0], [-8.679, 6.37, 0.0], [0.0, 0.0, 44.8]], "symbols": "F F Y Y F F F F F F Y Y F F F F F F Y Y F F F F F F Y Y F F F F F F Y Y F F F F F F Y Y F F F F F F Y Y F F F F F F Y Y F F F F F F Y Y F F F F F F Y Y F F F F F F Y Y F F F F F F Y Y F F F F F F Y Y F F F F F F Y Y F F F F F F Y Y F F F F F F Y Y F F F F F F Y Y F F F F F F Y Y F F F F Al Ti N Ti N Ti N Ti Al Ti N Ti N Ti N Ti Al Ti N Ti N Ti N Ti Al Ti N Ti N Ti N Ti Al Ti N Ti N Ti N Ti Al Ti N Ti N Ti N Ti Al Ti N Ti N Ti N Ti Al Ti N Ti N Ti N Ti Al Ti N Ti N Ti N Ti Al Ti N Ti N Ti N Ti Al Ti N Ti N Ti N Ti", "substrate_atoms": 144, "positions_from_the_learned_potential_A": [[-1.57, 10.56, 6.82], [-0.6, 7.38, 6.82], [-4.68, 5.56, 8.09], [-1.83, 8.74, 8.09], [-3.89, 9.69, 8.05], [-2.61, 6.5, 8.05], [-0.55, 7.42, 9.41], [-1.62, 10.61, 9.41], [-3.82, 11.7, 10.24], [-2.69, 8.51, 10.24], [-4.07, 7.21, 11.53], [-2.45, 10.39, 11.53], [-0.37, 9.42, 11.54], [-6.14, 6.23, 11.54], [-2.68, 8.5, 12.82], [-3.83, 11.68, 12.82], [-1.66, 10.61, 13.68], [-0.51, 7.43, 13.68], [-4.61, 5.54, 14.96], [-1.9, 8.72, 14.96], [-3.97, 9.69, 14.96], [-2.54, 6.5, 14.96], [-0.51, 7.43, 16.24], [-1.66, 10.61, 16.24], [-3.83, 11.68, 17.1], [-2.68, 8.5, 17.1], [-4.07, 7.2, 18.38], [-2.44, 10.39, 18.38], [-0.37, 9.42, 18.38], [-6.14, 6.24, 18.38], [-2.68, 8.5, 19.66], [-3.83, 11.68, 19.66], [-1.66, 10.61, 20.52], [-0.51, 7.43, 20.52], [-4.58, 5.5, 21.77], [-1.91, 8.71, 21.78], [-4.02, 9.68, 21.87], [-2.52, 6.5, 21.81], [-0.43, 7.37, 23.1], [-1.67, 10.62, 23.11], [-3.91, 11.67, 23.94], [-2.73, 8.45, 23.91], [-4.11, 7.11, 25.23], [-2.58, 10.32, 25.18], [-0.63, 9.43, 25.36], [-6.23, 6.18, 25.41], [-2.94, 8.53, 26.55], [-4.2, 11.4, 26.36], [2.77, 4.19, 6.82], [-4.94, 7.38, 6.82], [-4.68, 11.93, 8.09], [-6.17, 8.74, 8.09], [0.45, 3.32, 8.05], [-6.95, 6.5, 8.05], [-4.89, 7.42, 9.41], [2.72, 4.24, 9.41], [0.52, 5.33, 10.24], [-7.03, 8.51, 10.24], [0.27, 0.84, 11.53], [1.89, 4.02, 11.53], [-4.71, 9.42, 11.54], [2.54, 6.23, 11.54], [-7.02, 8.5, 12.82], [0.51, 5.31, 12.82], [2.68, 4.24, 13.68], [-4.85, 7.43, 13.68], [-4.61, 11.91, 14.96], [-6.24, 8.72, 14.96], [0.37, 3.32, 14.96], [-6.88, 6.5, 14.96], [-4.85, 7.43, 16.24], [2.68, 4.24, 16.24], [0.51, 5.31, 17.1], [-7.02, 8.5, 17.1], [0.27, 0.83, 18.38], [1.9, 4.02, 18.38], [-4.71, 9.42, 18.38], [2.54, 6.24, 18.38], [-7.02, 8.5, 19.66], [0.51, 5.31, 19.66], [2.68, 4.24, 20.52], [-4.85, 7.43, 20.52], [-4.62, 11.91, 21.76], [-6.25, 8.68, 21.76], [0.38, 3.3, 21.82], [-6.91, 6.5, 21.8], [-4.9, 7.32, 23.11], [2.51, 4.29, 23.06], [0.26, 5.27, 24.52], [-7.02, 8.4, 24.02], [0.23, 0.73, 25.34], [1.95, 3.93, 25.14], [-4.78, 9.3, 25.08], [2.4, 6.32, 25.39], [-6.91, 8.5, 26.76], [1.29, 4.61, 27.14], [-1.57, 4.19, 6.82], [-0.6, 1.01, 6.82], [-0.34, 5.56, 8.09], [-1.83, 2.38, 8.09], [-3.89, 3.32, 8.05], [1.73, 6.5, 8.05], [-0.55, 1.05, 9.41], [-1.62, 4.24, 9.41], [-3.82, 5.33, 10.24], [-2.69, 2.14, 10.24], [0.27, 7.21, 11.53], [-2.45, 4.02, 11.53], [-0.37, 3.05, 11.54], [-1.8, 6.23, 11.54], [-2.68, 2.13, 12.82], [-3.83, 5.31, 12.82], [-1.66, 4.24, 13.68], [-0.51, 1.06, 13.68], [-0.27, 5.54, 14.96], [-1.9, 2.35, 14.96], [-3.97, 3.32, 14.96], [1.8, 6.5, 14.96], [-0.51, 1.06, 16.24], [-1.66, 4.24, 16.24], [-3.83, 5.31, 17.1], [-2.68, 2.13, 17.1], [0.27, 7.2, 18.38], [-2.44, 4.02, 18.38], [-0.37, 3.05, 18.38], [-1.8, 6.24, 18.38], [-2.68, 2.13, 19.66], [-3.83, 5.31, 19.66], [-1.66, 4.24, 20.52], [-0.51, 1.06, 20.52], [-0.25, 5.54, 21.72], [-1.91, 2.35, 21.79], [-3.98, 3.3, 21.82], [1.8, 6.5, 21.85], [-0.56, 1.04, 23.16], [-1.54, 4.29, 23.03], [-3.7, 5.28, 23.98], [-2.65, 2.33, 24.0], [0.33, 7.46, 25.28], [-1.99, 4.31, 25.22], [-0.21, 2.96, 25.39], [-1.8, 6.55, 25.33], [-2.72, 2.6, 26.4], [-3.62, 5.22, 26.48], [-4.69, 9.8, 37.98], [-3.62, 8.46, 35.75], [-2.96, 10.01, 34.59], [-4.67, 9.83, 33.38], [-3.61, 8.48, 32.12], [-2.97, 10.02, 30.85], [-4.67, 9.85, 29.64], [-3.62, 8.49, 28.47], [3.6, 6.32, 37.98], [-4.02, 11.36, 35.75], [-7.7, 6.54, 34.59], [3.61, 6.35, 33.38], [-4.0, 11.37, 32.12], [-7.66, 6.54, 30.87], [3.63, 6.38, 29.68], [-3.98, 11.43, 28.39], [-7.05, 8.06, 37.98], [-5.99, 6.73, 35.75], [-5.33, 8.28, 34.59], [-7.04, 8.09, 33.38], [-5.97, 6.74, 32.13], [-5.32, 8.3, 30.86], [-7.01, 8.1, 29.65], [-5.96, 6.79, 28.49], [0.84, 7.48, 37.98], [1.9, 6.15, 35.75], [-1.78, 1.33, 34.59], [0.85, 7.51, 33.38], [1.92, 6.16, 32.13], [-1.79, 1.36, 30.88], [0.86, 7.51, 29.67], [1.92, 6.17, 28.48], [-1.14, 2.85, 37.98], [-0.07, 1.51, 35.75], [0.59, 3.06, 34.59], [-1.12, 2.88, 33.38], [-0.06, 1.53, 32.13], [0.6, 3.08, 30.89], [-1.11, 2.9, 29.68], [-0.07, 1.53, 28.62], [1.23, 4.59, 37.98], [-6.38, 9.62, 35.75], [2.96, 4.8, 34.59], [1.25, 4.61, 33.38], [-6.37, 9.64, 32.13], [2.99, 4.83, 30.86], [1.27, 4.64, 29.7], [-6.38, 9.66, 28.52], [-1.92, 8.64, 37.98], [-0.86, 7.3, 35.75], [-0.2, 8.85, 34.59], [-1.91, 8.67, 33.38], [-0.85, 7.32, 32.13], [-0.19, 8.89, 30.86], [-1.89, 8.69, 29.63], [-0.8, 7.3, 28.58], [-3.9, 4.01, 37.98], [-2.83, 2.67, 35.75], [-2.17, 4.22, 34.59], [-3.88, 4.04, 33.38], [-2.83, 2.69, 32.13], [-2.19, 4.23, 30.84], [-3.87, 4.05, 29.61], [-2.79, 2.65, 28.39], [-1.53, 5.75, 37.98], [-0.47, 4.41, 35.75], [0.19, 5.96, 34.59], [-1.51, 5.77, 33.38], [-0.46, 4.42, 32.13], [0.21, 5.97, 30.9], [-1.5, 5.78, 29.67], [-0.44, 4.45, 28.53], [-6.66, 5.17, 37.98], [-1.26, 10.2, 35.75], [-4.93, 5.38, 34.59], [-6.64, 5.19, 33.38], [-1.25, 10.22, 32.12], [-4.91, 5.4, 30.86], [-6.62, 5.21, 29.65], [-1.26, 10.24, 28.55], [-4.29, 6.9, 37.98], [-3.23, 5.57, 35.75], [-2.57, 7.12, 34.59], [-4.28, 6.93, 33.38], [-3.22, 5.58, 32.12], [-2.56, 7.14, 30.85], [-4.27, 6.95, 29.67], [-3.23, 5.6, 28.43]], "relaxed_positions_A": [[-1.57, 10.56, 6.82], [-0.6, 7.38, 6.82], [-4.68, 5.56, 8.09], [-1.83, 8.74, 8.09], [-3.89, 9.69, 8.05], [-2.61, 6.5, 8.05], [-0.55, 7.42, 9.41], [-1.62, 10.61, 9.41], [-3.82, 11.7, 10.24], [-2.69, 8.51, 10.24], [-4.07, 7.21, 11.53], [-2.45, 10.39, 11.53], [-0.37, 9.42, 11.54], [-6.14, 6.23, 11.54], [-2.68, 8.5, 12.82], [-3.83, 11.68, 12.82], [-1.66, 10.61, 13.68], [-0.51, 7.43, 13.68], [-4.61, 5.54, 14.96], [-1.9, 8.72, 14.96], [-3.97, 9.69, 14.96], [-2.54, 6.5, 14.96], [-0.51, 7.43, 16.24], [-1.66, 10.61, 16.24], [-3.83, 11.68, 17.1], [-2.68, 8.5, 17.1], [-4.07, 7.2, 18.38], [-2.44, 10.39, 18.38], [-0.37, 9.42, 18.38], [-6.14, 6.24, 18.38], [-2.68, 8.5, 19.66], [-3.83, 11.68, 19.66], [-1.66, 10.61, 20.52], [-0.51, 7.43, 20.52], [-4.6, 5.51, 21.81], [-1.91, 8.73, 21.82], [-4.02, 9.69, 21.82], [-2.53, 6.51, 21.79], [-0.45, 7.42, 23.07], [-1.69, 10.64, 23.08], [-3.93, 11.66, 23.91], [-2.77, 8.49, 23.88], [-4.12, 7.11, 25.25], [-2.6, 10.34, 25.22], [-0.65, 9.42, 25.26], [-6.28, 6.22, 25.32], [-2.93, 8.52, 26.48], [-4.3, 11.38, 26.3], [2.77, 4.19, 6.82], [-4.94, 7.38, 6.82], [-4.68, 11.93, 8.09], [-6.17, 8.74, 8.09], [0.45, 3.32, 8.05], [-6.95, 6.5, 8.05], [-4.89, 7.42, 9.41], [2.72, 4.24, 9.41], [0.52, 5.33, 10.24], [-7.03, 8.51, 10.24], [0.27, 0.84, 11.53], [1.89, 4.02, 11.53], [-4.71, 9.42, 11.54], [2.54, 6.23, 11.54], [-7.02, 8.5, 12.82], [0.51, 5.31, 12.82], [2.68, 4.24, 13.68], [-4.85, 7.43, 13.68], [-4.61, 11.91, 14.96], [-6.24, 8.72, 14.96], [0.37, 3.32, 14.96], [-6.88, 6.5, 14.96], [-4.85, 7.43, 16.24], [2.68, 4.24, 16.24], [0.51, 5.31, 17.1], [-7.02, 8.5, 17.1], [0.27, 0.83, 18.38], [1.9, 4.02, 18.38], [-4.71, 9.42, 18.38], [2.54, 6.24, 18.38], [-7.02, 8.5, 19.66], [0.51, 5.31, 19.66], [2.68, 4.24, 20.52], [-4.85, 7.43, 20.52], [-4.63, 11.92, 21.78], [-6.24, 8.69, 21.8], [0.38, 3.32, 21.81], [-6.92, 6.51, 21.77], [-4.91, 7.33, 23.09], [2.53, 4.3, 23.02], [0.27, 5.29, 24.34], [-7.04, 8.43, 23.98], [0.2, 0.73, 25.35], [1.95, 3.96, 25.1], [-4.84, 9.26, 25.04], [2.37, 6.3, 25.23], [-7.12, 8.44, 26.86], [1.41, 4.59, 27.13], [-1.57, 4.19, 6.82], [-0.6, 1.01, 6.82], [-0.34, 5.56, 8.09], [-1.83, 2.38, 8.09], [-3.89, 3.32, 8.05], [1.73, 6.5, 8.05], [-0.55, 1.05, 9.41], [-1.62, 4.24, 9.41], [-3.82, 5.33, 10.24], [-2.69, 2.14, 10.24], [0.27, 7.21, 11.53], [-2.45, 4.02, 11.53], [-0.37, 3.05, 11.54], [-1.8, 6.23, 11.54], [-2.68, 2.13, 12.82], [-3.83, 5.31, 12.82], [-1.66, 4.24, 13.68], [-0.51, 1.06, 13.68], [-0.27, 5.54, 14.96], [-1.9, 2.35, 14.96], [-3.97, 3.32, 14.96], [1.8, 6.5, 14.96], [-0.51, 1.06, 16.24], [-1.66, 4.24, 16.24], [-3.83, 5.31, 17.1], [-2.68, 2.13, 17.1], [0.27, 7.2, 18.38], [-2.44, 4.02, 18.38], [-0.37, 3.05, 18.38], [-1.8, 6.24, 18.38], [-2.68, 2.13, 19.66], [-3.83, 5.31, 19.66], [-1.66, 4.24, 20.52], [-0.51, 1.06, 20.52], [-0.26, 5.57, 21.77], [-1.9, 2.36, 21.82], [-3.97, 3.32, 21.79], [1.78, 6.51, 21.82], [-0.56, 1.06, 23.11], [-1.59, 4.3, 23.01], [-3.75, 5.27, 23.96], [-2.66, 2.32, 23.97], [0.3, 7.46, 25.31], [-2.02, 4.29, 25.21], [-0.21, 2.99, 25.28], [-1.82, 6.53, 25.2], [-2.74, 2.61, 26.38], [-3.63, 5.19, 26.47], [-4.62, 9.78, 37.99], [-3.56, 8.45, 35.76], [-2.9, 10.0, 34.6], [-4.61, 9.81, 33.4], [-3.55, 8.46, 32.14], [-2.9, 9.99, 30.85], [-4.59, 9.83, 29.64], [-3.57, 8.46, 28.49], [3.66, 6.31, 37.99], [-3.96, 11.34, 35.76], [-7.63, 6.52, 34.6], [3.68, 6.34, 33.4], [-3.94, 11.36, 32.14], [-7.61, 6.52, 30.88], [3.7, 6.35, 29.67], [-3.92, 11.39, 28.46], [-6.99, 8.05, 37.99], [-5.93, 6.71, 35.76], [-5.27, 8.26, 34.6], [-6.98, 8.07, 33.4], [-5.91, 6.73, 32.14], [-5.26, 8.28, 30.87], [-6.94, 8.07, 29.67], [-5.91, 6.74, 28.51], [0.9, 7.47, 37.99], [1.96, 6.13, 35.76], [-1.72, 1.31, 34.6], [0.91, 7.49, 33.4], [1.98, 6.14, 32.14], [-1.7, 1.34, 30.88], [0.93, 7.5, 29.69], [1.98, 6.17, 28.54], [-1.07, 2.83, 37.99], [-0.01, 1.5, 35.76], [0.65, 3.05, 34.6], [-1.06, 2.86, 33.4], [0.0, 1.51, 32.14], [0.66, 3.05, 30.9], [-1.05, 2.89, 29.67], [0.02, 1.54, 28.58], [1.29, 4.57, 37.99], [-6.32, 9.6, 35.76], [3.02, 4.79, 34.6], [1.31, 4.6, 33.4], [-6.31, 9.62, 32.14], [3.05, 4.8, 30.88], [1.34, 4.61, 29.7], [-6.31, 9.62, 28.53], [-1.86, 8.62, 37.99], [-0.8, 7.29, 35.76], [-0.14, 8.84, 34.6], [-1.85, 8.65, 33.4], [-0.79, 7.31, 32.15], [-0.14, 8.86, 30.88], [-1.84, 8.66, 29.62], [-0.76, 7.28, 28.6], [-3.84, 3.99, 37.99], [-2.77, 2.66, 35.76], [-2.11, 4.21, 34.6], [-3.82, 4.02, 33.4], [-2.76, 2.67, 32.14], [-2.12, 4.21, 30.86], [-3.78, 4.02, 29.6], [-2.73, 2.61, 28.44], [-1.47, 5.73, 37.99], [-0.4, 4.39, 35.76], [0.26, 5.94, 34.6], [-1.45, 5.76, 33.4], [-0.4, 4.41, 32.15], [0.28, 5.94, 30.91], [-1.45, 5.75, 29.69], [-0.37, 4.44, 28.58], [-6.6, 5.15, 37.99], [-1.19, 10.18, 35.76], [-4.87, 5.36, 34.6], [-6.58, 5.18, 33.4], [-1.18, 10.2, 32.14], [-4.85, 5.37, 30.87], [-6.57, 5.18, 29.66], [-1.18, 10.22, 28.56], [-4.23, 6.89, 37.99], [-3.17, 5.55, 35.76], [-2.51, 7.1, 34.6], [-4.21, 6.92, 33.4], [-3.16, 5.56, 32.14], [-2.49, 7.13, 30.88], [-4.2, 6.93, 29.67], [-3.14, 5.6, 28.46]], "largest_force_eV_per_A": 0.053}, "notes_on_the_results": {"warnings": ["The joined cell has rearranged, moving an atom of F in YF₃ by 1.3 Å, and another search could end elsewhere.", "The crystals have begun to react or mix, and the values include that. These atoms have lost at least half of their shortest bonds to their own crystal, and are bonded to the other: 1 F of YF₃ (from Y to Ti)."]}, "run_times": ["structure search with the learned potential PET-MAD and D3 (232 atoms): 624 s on 16 vCPUs (AMD EPYC).", "r²SCAN+rVV10 potentials and edges of a bulk crystal in our DFT code (16 atoms): 5 s on 16 vCPUs (AMD EPYC).", "HSE06 band edges of a bulk crystal in our DFT code (16 atoms): 9 s on 16 vCPUs (Intel Xeon).", "r²SCAN+rVV10 relaxation of a slab in our DFT code, 5 runs (88 to 232 atoms): 46 to 824 s each on 16 vCPUs (AMD EPYC, Intel Xeon).", "r²SCAN+rVV10 single point of a slab in our DFT code, 2 runs (232 atoms): 226 to 288 s each on 60 vCPUs (AMD EPYC).", "r²SCAN+rVV10 single point of a slab in our DFT code, 3 runs (88 to 144 atoms): 101 to 238 s each on 16 vCPUs (Intel Xeon).", "r²SCAN+rVV10 relaxation of a slab in our DFT code (232 atoms): 6,407 s on 16 vCPUs (Intel Xeon)."]}